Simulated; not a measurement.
{"material": "Im-3m Fe(110) on F-43m LiZnN(110)", "family": "metals on semiconductors and insulators", "design": {"substrate": "LiZnN", "film": "Fe", "fit": 1}, "method": "One abrupt interface between two stoichiometric slabs in vacuum, at 0 K, with the film strained to the substrate. Indices are on the axes of each space group's standard setting. Each crystal was relaxed beforehand in r²SCAN+rVV10 in VASP. The learned potential PET-MAD ranked its faces and endings, and with D3 chose the arrangement, and but for magnetic metals and some other magnets set the film's thinning and inner displacements and each slab's far face, which DFT holds as they are. r²SCAN+rVV10 in our DFT code (PAW, 480 eV, dipole correction) relaxed up to 6 Å on each side of the interface, and the same atoms of each slab alone, for up to three pairs of endings. The values are those of the pair with the highest work of separation less the cost of its two cuts, which is the potential's less what the bare slabs gain in DFT. Band edges are those of the unstrained bulk crystals in HSE06, plus any spin–orbit shift from r²SCAN in VASP, lined up by the atoms' potentials in each slab's middle, and followed to the interface along any field there.", "check_against_measurements": {"summary": "The barriers were compared with published measurements on 249 pairs, whatever face was measured and with a pair's two barriers related by its measured gap, and were 0.45 eV off for electrons and 0.53 for holes (root mean square), with the largest misses on wide gaps. Their differences between two substrates under one metal beat predicting none, though for electrons only narrowly without the gaps of over 5 eV, but those between two metals on one substrate didn't: they were 0.44 eV off against 0.38, though 70% of those measured at 0.2 eV or more had the right sign. The works were compared with those of 62 pairs, mostly from liquid drops on ceramics or glass and then raised by 28% (the median by which the solid metals' calculated surface energies exceed their liquids' measured surface tensions), and were 0.76 J/m² too high on average, most of all on nitrides, SiC and diamond, and their differences were worse than predicting none (1.04 against 0.54 J/m²). The dipole is unchecked. Where two metals' barriers were calculated to differ by 0.65 eV or more, the measured difference was typically a third of that, so a ranking of metals is the calculation's, and may not hold in real contacts. The 25 electron barriers that were calculated at 0.6 eV or less, with 1.5 eV or more for holes, were 0.5 eV too low on average. About a fifth of the library was added after this comparison: most of its magnets, ordered alloys and semimetals, every crystal of over 24 atoms, and those with Pr, Nd or a noble gas. Eleven electron barriers with those metals, seven of them Cr's, were then 0.77 eV off, or 0.43 without Cr on BN, which was 2.2 eV too low. Three more were stopped unfinished.", "properties": {"electron barrier": {"bar": "missed, with an error in a change of substrate of 0.63 eV, against a bar of 0.40 and 1.31 for predicting no change", "least_change_taken_as_resolved": "0.65 eV"}, "hole barrier": {"bar": "missed, with an error in a change of substrate of 0.80 eV, against a bar of 0.40 and 1.71 for predicting no change", "least_change_taken_as_resolved": "0.8 eV"}}, "failed": {"a barrier's change between two metals on one substrate": "an error of 0.44 eV, against a bar of 0.40 and 0.38 for predicting no change", "work of separation": "an error in a change of 1.04 J/m², against a bar of 0.45 and 0.54 for predicting no change"}}, "known_limit": "Against measurements of liquid metals on crystals with a gap, this method's works of separation did worse than predicting no change. They are those of ideal, clean faces, and can be many times the measured ones, above all on diamond, SiC and nitrides. Our DFT code often warns that a k-mesh, which is shifted off Γ, lacks the crystal's symmetry. For 107 bulk crystals with that warning, the HSE06 gaps were within 0.1 eV of VASP's. Its effect on the slabs is untested.", "warnings": ["Nothing tests how far the two crystals would react in time, or whether this interface could be grown. Other faces, endings or oxygen contents can give very different values."], "caution": "Some of these results are doubtful; see the notes after them.", "substrate": {"formula": "LiZnN", "space_group": "F-43m", "lattice_lengths_A": [4.86, 4.86, 4.86], "face": "(110)", "cells_in_the_ending": 1, "outer_planes_before_relaxing": "LiZnN, LiZnN at 1.7 Å", "on_the_relaxed_bare_face": "each element's outermost atom lies at a depth of 0.0 Å for Li, 0.4 Å for N and 0.6 Å for Zn", "hse06_gap_eV": 1.9, "r2scan_rvv10_gap_without_spin_orbit_coupling_eV": 1.03, "spin_orbit_coupling_included": true, "bare_ionisation_energy_eV": 4.48, "bare_electron_affinity_eV": 2.58}, "film": {"formula": "Fe", "space_group": "Im-3m", "lattice_lengths_A": [2.855, 2.855, 2.855], "face": "(110)", "cells_in_the_ending": 1, "outer_planes_before_relaxing": "Fe, Fe at 2.0 Å", "note": "The lattice lengths are the unstrained crystal's, and the bare levels the strained film's.", "bare_work_function_eV": 5.09}, "fit": "6 cells of Fe(110) on 2 of LiZnN(110), with [1-1-1] along [001], in 33.4 Å² and 114 atoms; the film is strained by −1.7% and −1.7% in the plane and +1.9% along its normal", "values": {"electron_barrier_eV": -0.09, "hole_barrier_eV": 1.99, "work_of_separation_J_per_m2": 2.38, "shortest_distance_across_A": 1.89, "interface_dipole_eV": 2.6}, "standard_errors": {"electron_barrier_eV": 0.2, "hole_barrier_eV": 0.2, "interface_dipole_eV": 0.2}, "definitions": {"electron_barrier_eV": "The substrate's conduction edge less the Fermi level.", "hole_barrier_eV": "The Fermi level less the substrate's valence edge.", "work_of_separation_J_per_m2": "The energy to part the interface into two relaxed slabs, with the film still strained.", "shortest_distance_across_A": "The shortest distance between an atom of the substrate and one of the film.", "interface_dipole_eV": "How far joining raises the film's levels against the substrate's, from where a common vacuum level puts them.", "standard_errors": "Rough allowances for tied endings, a field in a slab, charge in r²SCAN's bands or a semimetal's gap on the k-mesh. They aren't statistical, and leave out the method's own error."}, "search": ["the learned potential PET-MAD, with D3's dispersion, relaxed 32 placings, and has a work of separation of 3.30 J/m² for this one", "LiZnN ends, before relaxing and in one cell of its face, in LiZnN, LiZnN at 1.7 Å", "the potential has no spin, and was given Cr in place of Fe", "in the search, ferromagnetic Fe kept its bulk's structure throughout"], "other_endings": [], "bonding": "shortest distance across 1.89 Å (Fe–N, the film's atom first); contacts within 1.17 times their covalent radii and 0.7 Å of both atoms' shortest: Fe–N 15.0 per nm² at 1.89–2.29 Å, Fe–Zn 15.0 per nm² at 2.45–2.55 Å, Fe–Li 15.0 per nm² at 2.47–2.89 Å", "structure": {"cell_A": [[0.0, 4.86, 0.0], [-6.873, 0.0, 0.0], [0.0, 0.0, 48.0]], "symbols": "Li Zn N Li Zn N Li Zn N Li Zn N Li Zn N Li Zn N Li Zn N Li Zn N Li Zn N Li Zn N Li Zn N Li Zn N Li Zn N Li Zn N Li Zn N Li Zn N Li Zn N Li Zn N Li Zn N Li Zn N Li Zn N Li Zn N Li Zn N Li Zn N Li Zn N Li Zn N Fe Fe Fe Fe Fe Fe Fe Fe Fe Fe Fe Fe Fe Fe Fe Fe Fe Fe Fe Fe Fe Fe Fe Fe Fe Fe Fe Fe Fe Fe Fe Fe Fe Fe Fe Fe", "substrate_atoms": 78, "positions_from_the_learned_potential_A": [[-0.0, 0.0, 7.29], [-3.44, 2.65, 7.81], [-1.72, 3.62, 7.65], [-1.72, 2.38, 9.38], [-1.72, 4.84, 9.25], [-3.44, 1.21, 9.27], [-3.44, 0.0, 11.0], [-6.87, 2.45, 11.04], [-1.72, 3.65, 11.03], [-1.72, 2.43, 12.73], [-1.72, 0.0, 12.73], [-0.0, 1.21, 12.73], [-3.44, 0.0, 14.45], [-3.44, 2.43, 14.45], [-1.72, 3.64, 14.45], [-1.72, 2.43, 16.17], [-1.72, 0.0, 16.17], [-3.44, 1.21, 16.17], [-0.0, 0.0, 17.88], [-3.44, 2.43, 17.88], [-1.72, 3.64, 17.88], [-1.72, 2.43, 19.6], [-1.72, 0.0, 19.6], [-3.44, 1.21, 19.6], [-3.44, 0.0, 21.32], [-0.0, 2.43, 21.32], [-1.72, 3.64, 21.32], [-1.72, 2.43, 23.04], [-1.72, 4.86, 23.04], [-0.0, 1.21, 23.04], [-3.47, 4.83, 24.72], [-3.41, 2.41, 24.75], [-1.72, 3.64, 24.82], [-1.7, 2.45, 26.64], [-1.73, 0.14, 26.35], [-3.43, 1.21, 26.48], [-3.51, 4.74, 28.21], [-3.73, 2.22, 28.31], [-1.75, 4.45, 29.2], [-3.44, 0.0, 7.29], [-6.87, 2.65, 7.81], [-5.15, 3.62, 7.65], [-5.15, 2.38, 9.38], [-5.16, 4.84, 9.25], [-6.87, 1.21, 9.27], [-0.0, 0.0, 11.0], [-3.44, 2.45, 11.04], [-5.15, 3.65, 11.03], [-5.15, 2.43, 12.73], [-5.15, 0.0, 12.73], [-3.44, 1.21, 12.73], [0.0, 0.0, 14.45], [0.0, 2.43, 14.45], [-5.15, 3.64, 14.45], [-5.15, 2.43, 16.17], [-5.15, 0.0, 16.17], [0.0, 1.21, 16.17], [-3.44, 0.0, 17.88], [0.0, 2.43, 17.88], [-5.15, 3.64, 17.88], [-5.15, 2.43, 19.6], [-5.15, 0.0, 19.6], [0.0, 1.21, 19.6], [0.0, 0.0, 21.32], [-3.44, 2.43, 21.32], [-5.15, 3.64, 21.32], [-5.15, 2.43, 23.04], [-5.15, 4.86, 23.04], [-3.44, 1.21, 23.04], [-6.84, 4.83, 24.73], [-0.02, 2.41, 24.74], [-5.15, 3.63, 24.74], [-5.15, 2.45, 26.38], [-5.16, 4.84, 26.46], [-0.01, 1.17, 26.45], [-0.02, 4.35, 28.2], [-6.51, 1.89, 28.29], [-5.15, 3.57, 28.06], [-4.04, 0.42, 40.71], [-2.89, 1.23, 38.65], [-4.04, 0.42, 36.6], [-2.89, 1.23, 34.54], [-4.04, 0.42, 32.48], [-2.89, 1.23, 30.42], [-6.33, 1.23, 40.71], [-5.18, 2.04, 38.65], [-6.33, 1.23, 36.6], [-5.18, 2.04, 34.54], [-6.33, 1.23, 32.48], [-5.18, 2.04, 30.42], [-1.75, 2.04, 40.71], [-0.6, 2.85, 38.65], [-1.75, 2.04, 36.6], [-0.6, 2.85, 34.54], [-1.75, 2.04, 32.48], [-0.6, 2.85, 30.42], [-4.04, 2.85, 40.71], [-2.89, 3.66, 38.65], [-4.04, 2.85, 36.6], [-2.89, 3.66, 34.54], [-4.04, 2.85, 32.48], [-2.89, 3.66, 30.42], [-6.33, 3.66, 40.71], [-5.18, 4.47, 38.65], [-6.33, 3.66, 36.6], [-5.18, 4.47, 34.54], [-6.33, 3.66, 32.48], [-5.18, 4.47, 30.42], [-1.75, 4.47, 40.71], [-0.6, 0.42, 38.65], [-1.75, 4.47, 36.6], [-0.6, 0.42, 34.54], [-1.75, 4.47, 32.48], [-0.6, 0.42, 30.42]], "relaxed_positions_A": [[-0.0, 0.0, 7.29], [-3.44, 2.65, 7.81], [-1.72, 3.62, 7.65], [-1.72, 2.38, 9.38], [-1.72, 4.84, 9.25], [-3.44, 1.21, 9.27], [-3.44, 0.0, 11.0], [-6.87, 2.45, 11.04], [-1.72, 3.65, 11.03], [-1.72, 2.43, 12.73], [-1.72, 0.0, 12.73], [0.0, 1.21, 12.73], [-3.44, 0.0, 14.45], [-3.44, 2.43, 14.45], [-1.72, 3.64, 14.45], [-1.72, 2.43, 16.17], [-1.72, 0.0, 16.17], [-3.44, 1.21, 16.17], [0.0, 0.0, 17.88], [-3.44, 2.43, 17.88], [-1.72, 3.64, 17.88], [-1.72, 2.43, 19.6], [-1.72, 0.0, 19.6], [-3.44, 1.21, 19.6], [-3.44, 0.0, 21.32], [0.0, 2.43, 21.32], [-1.72, 3.64, 21.32], [-1.72, 2.43, 23.04], [-1.72, 4.86, 23.04], [0.0, 1.21, 23.04], [-3.49, 4.84, 24.72], [-3.39, 2.43, 24.78], [-1.72, 3.65, 24.78], [-1.71, 2.48, 26.79], [-1.72, 0.17, 26.29], [-3.42, 1.21, 26.48], [-3.36, 4.62, 28.15], [-3.8, 2.12, 28.4], [-1.73, 4.19, 29.18], [-3.44, 0.0, 7.29], [-6.87, 2.65, 7.81], [-5.15, 3.62, 7.65], [-5.15, 2.38, 9.38], [-5.16, 4.84, 9.25], [-6.87, 1.21, 9.27], [-0.0, 0.0, 11.0], [-3.44, 2.45, 11.04], [-5.15, 3.65, 11.03], [-5.15, 2.43, 12.73], [-5.15, 0.0, 12.73], [-3.44, 1.21, 12.73], [0.0, 0.0, 14.45], [0.0, 2.43, 14.45], [-5.15, 3.64, 14.45], [-5.15, 2.43, 16.17], [-5.15, 0.0, 16.17], [0.0, 1.21, 16.17], [-3.44, 0.0, 17.88], [0.0, 2.43, 17.88], [-5.15, 3.64, 17.88], [-5.15, 2.43, 19.6], [-5.15, 0.0, 19.6], [0.0, 1.21, 19.6], [0.0, 0.0, 21.32], [-3.44, 2.43, 21.32], [-5.15, 3.64, 21.32], [-5.15, 2.43, 23.04], [-5.15, 4.86, 23.04], [-3.44, 1.21, 23.04], [-6.82, 4.84, 24.73], [-0.03, 2.43, 24.78], [-5.15, 3.63, 24.72], [-5.15, 2.47, 26.38], [-5.15, 4.86, 26.48], [-0.01, 1.19, 26.46], [-0.11, 4.34, 28.11], [-6.44, 1.84, 28.37], [-5.16, 3.56, 28.0], [-4.05, 0.19, 40.62], [-2.91, 1.0, 38.56], [-4.05, 0.19, 36.5], [-2.9, 0.98, 34.46], [-4.06, 0.14, 32.37], [-2.83, 0.94, 30.37], [-6.34, 1.0, 40.62], [-5.2, 1.81, 38.56], [-6.34, 1.0, 36.5], [-5.19, 1.8, 34.46], [-6.34, 1.0, 32.44], [-5.16, 1.7, 30.47], [-1.76, 1.81, 40.62], [-0.61, 2.62, 38.56], [-1.76, 1.81, 36.5], [-0.61, 2.62, 34.46], [-1.75, 1.79, 32.45], [-0.63, 2.67, 30.41], [-4.05, 2.62, 40.62], [-2.91, 3.43, 38.56], [-4.05, 2.62, 36.5], [-2.91, 3.42, 34.47], [-4.03, 2.58, 32.43], [-2.88, 3.36, 30.43], [-6.34, 3.43, 40.62], [-5.2, 4.24, 38.56], [-6.34, 3.43, 36.5], [-5.19, 4.23, 34.45], [-6.3, 3.43, 32.39], [-5.17, 4.12, 30.02], [-1.76, 4.24, 40.62], [-0.61, 0.19, 38.56], [-1.76, 4.24, 36.5], [-0.61, 0.19, 34.48], [-1.74, 4.22, 32.45], [-0.56, 0.26, 30.41]], "largest_force_eV_per_A": 0.076}, "notes_on_the_results": {"warnings": ["The Fermi level has reached r²SCAN's own conduction band, whose carriers hold it back, so the barriers are less sure. The edges are read just behind the relaxed atoms.", "A negative barrier's size isn't reliable, since the edges were corrected after the charge had settled, and the k-mesh misses the band's extremum. It means that there is little or no barrier, and that the other is about the gap.", "The crystals have begun to react or mix, and the values include that. These atoms have lost at least half of their shortest bonds to their own crystal, and are bonded to the other: 1 N of LiZnN (from Zn to Fe)."]}, "run_times": ["structure search with the learned potential PET-MAD and D3 (114 atoms): 173 s on 16 vCPUs (AMD EPYC).", "r²SCAN+rVV10 potentials and edges of a bulk crystal in our DFT code (3 atoms): 3 s on 16 vCPUs (AMD EPYC).", "HSE06 band edges of a bulk crystal in our DFT code (3 atoms): 5 s on 16 vCPUs (AMD EPYC).", "r²SCAN+rVV10 relaxation of a slab in our DFT code, 3 runs (36 to 114 atoms): 58 to 1,099 s each on 16 vCPUs (Intel Xeon).", "r²SCAN+rVV10 single point of a slab in our DFT code (114 atoms): 397 s on 60 vCPUs (Intel Xeon).", "r²SCAN+rVV10 single point of a slab in our DFT code, 2 runs (36 to 78 atoms): 187 to 289 s each on 16 vCPUs (Intel Xeon)."]}